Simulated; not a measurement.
{"formula": "RuPd4", "space_group": "I4/m", "property": "Bader charges", "method": {"name": "r²SCAN, with Bader's analysis of the density", "program": "our DFT code", "known_error": "In our tests on over 100 crystals, our DFT code's and VASP's mean charges of an element differed by 0.01 e in the median, and by about 0.3 e at most, in perchlorates, where our DFT code's match a calculation with all the electrons."}, "notes": ["A Bader charge is not an oxidation state: in a salt it's usually smaller, and in an alloy it also counts how the atoms share the space.", "Our own script averages the atoms' charges, and gives any maximum of the density on a bond between two like atoms of a non-metal or metalloid to those atoms.", "Electrons between the atoms, as in an electride, count as an atom's unless the density has a maximum there.", "The remaining notes are on the crystal's structure and ground state.", "r²SCAN can give a metal moments that are too large, or that the real one lacks, and can choose the wrong order."], "caution": "The crystal's structure or ground state is in some doubt; see the notes after the results.", "structure": {"cell": {"a": 6.185, "c": 3.881}, "sites": [["Ru", "2a", 0, 0, 0], ["Pd", "8h", 0.2027, 0.399, 0]], "relaxed_in": "r²SCAN", "starting_structure": "a guess, made by putting other elements into a structure that a learned potential had relaxed, and scaling its cell"}, "values": {"mean_charges_e": {"Ru": 0.41, "Pd": -0.1}, "mean_basin_volumes_Å3": {"Ru": 14.6, "Pd": 14.9}}, "ground_state": {"method": "r²SCAN", "program": "our DFT code", "energy_above_hull_meV_per_atom": 114, "magnetic_order": "antiferromagnetic"}, "notes_on_the_results": {"notes": ["The remaining notes are on the crystal's structure and ground state.", "In its magnetic order, a distortion strains the crystal by up to 0.2%, which is averaged out in the structure that is given.", "The ground state leaves out spin–orbit coupling, which is strong on Ru, and can change or remove the moments, and with them the order and any gap."]}, "run_times": {"this_property": ["Our DFT code, r²SCAN single point with Bader charges (10 atoms, 648 k-points, spin-polarised): 36 s on 16 vCPUs (AMD EPYC)."]}}